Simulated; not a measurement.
{"formula": "La3NiPd2", "space_group": "P2_1/m", "property": "orbital make-up of the electronic states", "method": {"name": "r²SCAN, with Löwdin's projections of the states", "program": "our DFT code", "known_error": "In our tests on 61 crystals, our DFT code and VASP agreed within 0.05 eV on a centre and 1 point on a share nine times in ten, but another choice of orbitals often changes a share by 10 to 60% of itself, and typically moves a centre by 0.1 eV, or by 0.3 for an early metal's d and 0.7 for a metal's p."}, "notes": ["Our DFT code projects the states on free atoms' orbitals, made orthogonal by Löwdin's method, and our own script averages over energy, so counts and shares are approximate.", "A shell's centre is the mean energy of the middle 80% of its filled states, over all its element's atoms, and its marks are the means around their 10% and 90% points. Its count includes its share of the bonds, so a formally empty shell has one too.", "Energies are from the Fermi level, and states are counted down to −12 eV, or −17 for La 5d. A shell may have gaps between its marks, so its centre is a mean and needn't be a level. Weight in a distant band can pull a mark far out, and the centre too.", "Densities of states are of both spins, and are converged to about 5%, except beside narrow peaks and in dips. Those at the Fermi level are averaged over about 0.1 eV, so beside a steep edge they take in its tail.", "The rest of the states lies in shells that aren't named, such as most elements' outer s, or in no orbital, as between the atoms. Most metals' empty p shells aren't projected on, so their neighbours' counts and shares take in part of that weight.", "The d shell of La is wide enough to take in part of the neighbours' states, so its weight in the filled states and at the Fermi level can be too high.", "The f shell of La is empty in the free atom, so its count is mixed in from other states, and its weight in the filled states and at the Fermi level depends much on the projection."], "values": {"filled_shells": {"La 5d": {"electrons_per_atom": 2.2, "centre_eV": -2.03, "lower_mark_eV": -4.0, "upper_mark_eV": -0.3}, "La 4f": {"electrons_per_atom": 0.2, "centre_eV": -1.96, "lower_mark_eV": -3.8, "upper_mark_eV": -0.2}, "Ni 3d": {"electrons_per_atom": 8.9, "centre_eV": -1.63, "lower_mark_eV": -2.2, "upper_mark_eV": -1.3}, "Pd 4d": {"electrons_per_atom": 9.2, "centre_eV": -3.46, "lower_mark_eV": -4.1, "upper_mark_eV": -2.5}}, "states_at_the_fermi_level_per_eV_per_atom": 0.75, "mean_states_per_eV_per_atom_in_ranges_from_the_fermi_level": {"−1.5 to 0 eV": 0.7, "−0.3 to 0 eV": 0.7, "0 to 0.3 eV": 0.83, "0 to 1.5 eV": 1.12}, "shares_at_the_fermi_level_percent": {"La 5d": 63, "La 4f": 6, "Ni 3d": 6, "Pd 4d": 5, "the rest": 20}, "states_at_the_fermi_level_per_eV_per_atom_of_its_element": {"La 5d": 0.95, "La 4f": 0.087, "Ni 3d": 0.25, "Pd 4d": 0.11}}, "structure": {"cell": {"a": 5.83, "b": 4.54, "c": 11.262, "beta": 96.65}, "sites": [["La", "2e", 0.1021, 0.25, 0.2825], ["La", "2e", 0.2453, 0.25, 0.961], ["La", "2e", 0.3851, 0.25, 0.6256], ["Ni", "2e", 0.7267, 0.25, 0.8629], ["Pd", "2e", 0.5796, 0.25, 0.1909], ["Pd", "2e", 0.8547, 0.25, 0.5307]], "relaxed_in": "r²SCAN", "starting_structure": "a guess, made by putting other elements into another crystal's structure, and relaxing or resizing it with learned potentials"}, "ground_state": {"method": "r²SCAN", "program": "our DFT code", "energy_above_hull_meV_per_atom": 18, "magnetic_order": "none"}, "notes_on_the_results": {"notes": ["Within 1.5 eV of the Fermi level the density of states, per eV and atom and averaged over about 0.1 eV, is highest (3.04) at the lower end of that range. Within 1.5 eV of the Fermi level it is lowest (0.27) at −0.90 eV."]}, "run_times": {"this_property": ["Our DFT code, r²SCAN single point with density of states (12 atoms, 192 k-points, 1,080-point k-mesh for the density of states): 86 s on 16 vCPUs (AMD EPYC)."]}}